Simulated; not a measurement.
{"reaction": "BBr3 + HCOOH → BBr2OCHO + HBr", "what": "Protolysis in the gas: the HCOO of HCOOH takes the place of Br on B, and that leaves with its H.", "about": "One reaction of two uncharged molecules in the gas. The first is a precursor for atomic layer or chemical vapour deposition, a fragment of one or the product of its earlier exchanges, and the other a co-reactant, etchant, by-product or radical that it may meet. Such reactions run where doses overlap, and are only analogues of those on a surface. The reaction was listed by rule, so the same pair may react faster in another way, and its molecules may never have been made. Each is taken as a monomer, though some, such as BH3 and many of Al's, dimerise. Formulas show which atoms are joined, and no multiple bonds.", "method": {"program": "PySCF 2.15.1, in Gaussian basis sets with density fitting. Elements beyond Kr have scalar-relativistic core potentials, and lighter ones no relativity.", "search": "The learned potential OrbMol-v2 searched each molecule's shapes, conformers and spins. It sought the path from random guesses with the bonds half made, and by drawing the free molecules together, and followed each saddle down on both sides. Isomers of one complex are taken to interconvert freely.", "structures": "The lowest few forms of each molecule and the lowest path's saddles were relaxed in ωB97X-D3(BJ), in def2-TZVP with def2-SVP on C and H. So were that path's intermediates, and the reactants' complex and the deepest one where the potential binds them by over 34 kJ/mol, in one whole spin. That functional also gave the harmonic vibrations (by finite differences), the dipoles, the Mayer bond orders and the Hirshfeld charges, whose free atoms are spherical, spin-restricted Hartree–Fock ones.", "energies": "Single points on those structures in def2-TZVPD, with no counterpoise correction. ωB97M-V is the main method, and each molecule has the spin that is lowest in it. Open shells are unrestricted, and so is a singlet saddle, pair's complex or molecule with a partly filled d shell, where ωB97X-D3(BJ) finds that lower. Those states were tested for stability only in that functional, from which the others start. The d⁰ molecules of Cr, Ru and Os were tested too, unless a doubt says otherwise, but are taken as open shells only where all four functionals prefer that by 8 kJ/mol or more, since exact exchange favours it. Other singlet molecules are restricted and untested. r²SCAN has no exact exchange, and usually puts barriers too low. Spin–orbit coupling is left out, but for the levels of free O, OH and halogen atoms, which are from separate first-order PBE0 runs in our DFT code.", "CCSD(T)": "On restricted Hartree–Fock orbitals with a frozen core, in def2-TZVPP, plus MP2's change on going to def2-QZVPP. It isn't extrapolated to a complete basis. Transition metals' outer s and p shells, and the d shells of Ga to Br and In to I, are correlated in these valence bases with no counterpoise correction, which overbinds their saddles and complexes (by up to 26 kJ/mol, or 39%, in a few tests in MP2).", "thermal_terms": "Ideal gases at 1 bar, of rigid rotors with unscaled harmonic vibrations, each in one conformer. The entropy of modes under about 100 cm⁻¹ is damped by Grimme's formula. All the methods share these terms.", "rates": "Transition-state theory from the free reactants over each saddle, with Eckart's tunnelling. That is in series with their meeting, as hard spheres 5 Å across, and with the products' parting, by detailed balance with such a meeting (or for a single product, with its falling apart at kT/h). They're forward rates, in the limit of high pressure, with any complex in a steady state. An error of 10 kJ/mol changes one eightfold at 300 °C. The shared entropies' error can be tenfold too, and isn't in the spread."}, "known_errors": ["Against measurements on small molecules, ωB97M-V missed three of our five marks. Its reaction enthalpies are off by 7 kJ/mol on average (8%) in 27 cases with no transition metal, which passed, and by 20 (24%) in 14 with one, which missed. Its 16 rates of abstraction are off threefold on average, which passed. Its 12 other rates are off twentyfold, and their changes between like cases by 106%, which missed. The worst are its only two of transition metals: Ti(NMe2)4 with NH3 is ten million times too slow, for no known reason, and Fe(CO)4 with H2, which changes spin, 20,000 times too fast. Its 20 activation energies are off by 7 kJ/mol (42%), which missed. In that order CCSD(T), which lacks that Ti case, is off by 6%, 16%, elevenfold, eightfold and 21%. Four more cases have no calculated rate. Nearly all the rates are of silanes and germanes, and none is of Mo, W, Ru, Rh or Ir, nor of an exchange between centres, a silylation, an addition to an oxo or a transfer of O.", "In 47 random cases with a rate, most of them small, a separate search from other random starts gave one over ten times higher in 1 (2%), by 300,000 times, and over ten times lower in 2.", "DFT refines only the potential's lowest saddle for a stage, unless that fails. "], "molecules": {"BBr3": {"spin": "singlet", "reacting_bonds": ["B–Br 1.89 Å, order 1.38"], "charges_e": ["B +0.09"], "dipole_D": 0.0, "symmetry_number": 6}, "HCOOH": {"spin": "singlet", "reacting_bonds": ["H–O 0.97 Å, order 0.95"], "dipole_D": 1.52, "symmetry_number": 1}, "BBr2OCHO": {"spin": "singlet", "reacting_bonds": ["B–O 1.36 Å, order 1.36; summed over that group's 2 donor atoms, 1.40"], "charges_e": ["B +0.19"], "dipole_D": 2.09, "symmetry_number": 1}, "HBr": {"spin": "singlet", "reacting_bonds": ["H–Br 1.42 Å, order 0.99"], "dipole_D": 0.95, "symmetry_number": 1}}, "reaction_enthalpy_at_298_K_kJ_mol": {"ωB97M-V": -27.3, "PW6B95-D3(BJ)": -24.0, "PBE0-D3(BJ)": -18.9, "r²SCAN-D4": -22.3, "CCSD(T)": -25.2, "range": "8.4 kJ/mol, 36% of their mean size", "signs": "agree"}, "of_which_zero_point_kJ_mol": -11.1, "reaction_entropy_at_298_K_J_mol_K": -4.4, "ωB97M-V_reaction_free_energy_at_1_bar_kJ_mol": {"100 °C": -25.3, "200 °C": -24.4, "300 °C": -23.6, "400 °C": -22.8}, "paths": [{"whole_spin": "singlet", "tries": 192, "path": "The lowest found. A lower one may exist.", "stages": [{"saddle_between": "the reactants' complex and the products' complex, by descents in DFT", "imaginary_mode_cm-1": "369i", "enthalpy_over_the_free_reactants_at_298_K_kJ_mol": {"ωB97M-V": -14.7, "PW6B95-D3(BJ)": -10.5, "PBE0-D3(BJ)": -20.1, "r²SCAN-D4": -25.3, "CCSD(T)": -9.6, "range": "15.7 kJ/mol, 98% of their mean size", "signs": "agree"}, "of_which_zero_point_kJ_mol": -7.7, "entropy_at_298_K_J_mol_K": -167.1, "parting": ["B–Br 2.47 Å, order 0.50", "H–O 1.44 Å, order 0.23"], "forming": ["B–O 1.43 Å, order 1.07; summed over that group's 2 donor atoms, 1.10", "H–Br 1.54 Å, order 0.73"], "charge_on_the_first_reactants_atoms_e": -0.1, "structure_Å": "Br 0.00 0.00 0.00; B -0.47 -1.86 -0.05; Br -2.26 -2.36 -0.61; Br -0.51 -2.51 2.33; O 0.58 -2.71 -0.53; C 0.69 -4.01 -0.38; H 1.37 -4.46 -1.13; O 0.17 -4.68 0.49; H -0.29 -3.81 1.54"}], "lowest_complexes_found": [{"what": "the reactants' complex", "enthalpy_over_the_free_reactants_at_298_K_kJ_mol": {"ωB97M-V": -50.1, "PW6B95-D3(BJ)": -41.5, "PBE0-D3(BJ)": -50.0, "r²SCAN-D4": -46.6, "range": "8.6 kJ/mol, 18% of their mean size", "signs": "agree"}, "entropy_at_298_K_J_mol_K": -164.7, "parting": ["B–Br 2.03 Å, order 1.06", "H–O 1.00 Å, order 0.84"], "forming": ["B–O 1.56 Å, order 0.79", "H–Br 2.19 Å, order 0.16"], "charge_on_the_first_reactants_atoms_e": -0.34}]}], "rates": {"°C": [100, 200, 300, 400], "log10_rate_constant_cm3_per_molecule_and_s": {"ωB97M-V": [-13.1, -13.4, -13.6, -13.6], "PW6B95-D3(BJ)": [-13.7, -13.9, -13.9, -14.0], "PBE0-D3(BJ)": [-12.4, -12.8, -13.1, -13.2], "r²SCAN-D4": [-11.7, -12.2, -12.6, -12.8], "CCSD(T)": [-13.8, -14.0, -14.0, -14.0], "range": [2.1, 1.8, 1.4, 1.2]}, "ωB97M-V_log10_chance_per_collision": [-3.7, -4.0, -4.2, -4.3], "ωB97M-V_limited_at_300_°C_by": "a saddle", "ωB97M-V_tunnelling_factor_at_the_highest_saddle": [1.0, 1.0, 1.0, 1.0]}, "doubts": ["Some of these results are doubtful; see the notes after them."], "notes_on_the_results": {"doubts": ["Its highest saddle lies below the free reactants in electronic energy, where transition-state theory overstates the rate. No barrier was sought on the way into the complex before it."]}, "run_times": ["search over shapes, conformers and spins, with the learned potential OrbMol-v2, 4 runs (2 to 7 atoms): 14 to 37 s each on 4 vCPUs (AMD EPYC).", "ωB97X-D3(BJ) relaxations and vibrations, and single points in four functionals, in PySCF, 2 runs (4 to 7 atoms): 130 to 705 s each on 8 vCPUs (AMD EPYC, Intel Xeon).", "ωB97X-D3(BJ) relaxations and vibrations, and single points in four functionals, in PySCF, 2 runs (2 to 5 atoms): 10 to 63 s each on 4 vCPUs (AMD EPYC).", "search for a reaction's path, with the learned potential OrbMol-v2, 2 runs (9 atoms): 234 to 277 s each on 16 vCPUs (AMD EPYC).", "ωB97X-D3(BJ) saddle search and vibrations, and single points in four functionals, in PySCF (9 atoms): 1,881 s on 8 vCPUs (Intel Xeon).", "ωB97X-D3(BJ) relaxation of a complex, its vibrations, and single points in four functionals, in PySCF (9 atoms): 555 s on 8 vCPUs (AMD EPYC).", "CCSD(T) in a triple-zeta basis, and MP2 in that and a quadruple-zeta one, in PySCF, 2 runs (7 to 9 atoms): 929 to 1,387 s each on 16 vCPUs (AMD EPYC).", "CCSD(T) in a triple-zeta basis, and MP2 in that and a quadruple-zeta one, in PySCF (4 atoms): 186 s on 8 vCPUs (AMD EPYC).", "CCSD(T) in a triple-zeta basis, and MP2 in that and a quadruple-zeta one, in PySCF, 2 runs (2 to 5 atoms): 6 to 26 s each on 4 vCPUs (AMD EPYC)."]}